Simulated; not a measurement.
{"formula": "Y7CoCl12", "space_group": "R-3", "property": "effective masses", "method": {"name": "r²SCAN+rVV10 without spin–orbit coupling or phonons, as the bare bands' conductivity masses, averaged over each edge's carriers at 300 K", "program": "The DFT code and BoltzTraP2 26.3.1"}, "notes": ["A carrier's mass is the harmonic mean over directions.", "The distance to the next band is the least at one k-point, among the states within 0.1 eV of the edge.", "Coordinates of k are in the reciprocal axes of the conventional cell."], "caution": "Some of these results are doubtful; see the notes after them.", "structure": {"cell": {"a": 13.854, "c": 9.792}, "sites": [["Y", "3a", 0, 0, 0], ["Y", "18f", 0.0417, 0.1681, 0.3529], ["Co", "3b", 0, 0, 0.5], ["Cl", "18f", 0.0185, 0.5845, 0.1577], ["Cl", "18f", 0.045, 0.1725, 0.8409]], "relaxed_in": "r²SCAN+rVV10", "starting_structure": "a guess, made by putting other elements into another crystal's structure, and relaxing or resizing it with learned potentials"}, "values": {"electron_mass_mₑ": 5.8, "electron_masses_by_direction_mₑ": {"in the ab plane": 10, "along c": 3.1}, "electron_density_of_states_mass_mₑ": 10, "effective_density_of_conduction_states_at_300_K_per_cm3": 8.5e+20, "conduction_bottom_at": "zone-boundary point k = (0.5, 0, 0.5)", "distance_to_the_next_conduction_band_eV": 0.08, "hole_mass_mₑ": 2.3, "hole_masses_by_direction_mₑ": {"in the ab plane": 1.8, "along c": 4.4}, "hole_density_of_states_mass_mₑ": 6.7, "effective_density_of_valence_states_at_300_K_per_cm3": 4.3e+20, "valence_top_at": "near k = (0.37, −0.01, 0.21)", "distance_to_the_next_valence_band_eV": 0.0}, "ground_state": {"method": "r²SCAN+rVV10", "program": "dft", "energy_above_hull_meV_per_atom": 8, "magnetic_order": "none"}, "notes_on_the_results": {"notes": ["The valence band comes within 0.02 eV of its top at the zone-boundary point k = (0.5, 0, 0.5) too.", "The gap of these bands, 0.40 eV, is well under HSE06's with spin–orbit coupling, 0.79, but HSE06 can overstate the gaps of such compounds, so either may be the nearer.", "The remaining notes are on the crystal's structure and ground state.", "In r²SCAN+rVV10, a gap as narrow as this crystal's is often half the real one, or less."], "on_the_method": {"known_error": "We have no test on bands as narrow as its electrons', whose masses depend strongly on the functional, and whose real carriers often hop as small polarons."}}, "run_times": {"this_property": ["r²SCAN+rVV10 single point with band energies, 7 runs (20 atoms, 54 k-points): from 8 s (bands at 2 k-points) to 62 s (bands at 320 k-points) on 16 vCPUs (Intel Xeon), summing to 3.7 min.", "BoltzTraP2, band interpolation and Boltzmann transport (20 atoms, 6 bands, 467 irreducible k-points): 10 s on 4 vCPUs (AMD EPYC).", "Together these used 59 vCPU-minutes."]}}